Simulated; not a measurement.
{"property": "energy of slip along a plane", "host": "ZnO", "host_structure": "wurtzite", "slip": "slip by 1/3[1 -1 0 0] on (0 0 0 1), in the glide set", "condition": "2×10²⁰ free holes per cm³", "series": ["The slip by 1/3[1 -1 0 0] on (0 0 0 1), in the glide set in wurtzite ZnO, by free carriers"], "definition": "It's the generalised stacking-fault energy: the excess over the perfect crystal, for each unit of area, as the crystal above a plane slips on that below. Its highest value is the unstable fault energy, and isn't a dislocation's Peierls barrier. On the straight path the atoms and the cell relax only along the normal. No atom relaxes along the vector, and the plane keeps its smallest cell, so a lower route may exist. Where the plane has unlike gaps between its layers of atoms, the curve is for one of them, which the structure shows. The carriers have a uniform background of opposite charge in place of dopants, in the neutral crystal's lattice. The smearing weakens their binding, and a deep level can draw only on the carriers of this short cell.", "method": "r²SCAN, with plane waves and PAW, in a leaning periodic cell of 16 atoms with no vacuum, and one slip plane in its 21 Å. The learned potential PET-MAD mapped 77 shifts, up to 0.7 Å to either side of the straight path, in the unstrained neutral crystal. It found no route over 4% lower, and r²SCAN's top fell by under 2% when it was shaken and freed sideways. The plane waves faded out smoothly about a cutoff of 540 eV, with Gaussian smearing of 0.1 eV, and energies are taken to zero width. It was relaxed on 11×11×1 k-points, and its energy is on 25×25×2. The DFT code's search for lower electronic states ran on each final structure, and included magnetic ones. HSE06, PBEsol and LDA repeated the highest points and the end as single points on r²SCAN's structures, at 510, 510 and 510 eV. The structures were scaled by 0.999 for PBEsol and 0.986 for LDA, which brings the pure host to that functional's own volume. HSE06 took the coarser mesh, and its energies add r²SCAN's change from that to the finer one. There is no spin–orbit coupling, and no vibration or temperature. Neighbours are listed out to 2.40 Å, or to 1.22 times the nearest one's distance if that is more.", "known_errors": "The energy of slip hasn't been checked against measurements. Cells half as long again moved six curves' tops by 0.3% on average. A search on a wider grid, with about four times the points, found no lower unbroken path for any of 20 curves drawn at random. The effect of strain or of carriers hasn't been checked against measurements.", "geometry_r2SCAN": {"vector_in_the_printed_cells_ang": [0.0, 1.868, 0.0], "its_length_ang": 1.868, "gap_between_the_atomic_planes_ang": 0.627}, "straight_path": {"highest_energy_mJ_per_m2": {"r2SCAN": 1003, "HSE06": 1006, "PBEsol": 944, "LDA": 1052}, "agreement": "The methods agree on the sign. They span 108, or 11% of their mean size.", "its_share_of_the_vector": 0.5, "steepest_slope_r2SCAN_GPa": 17.53, "curve_r2SCAN": {"share_of_the_vector": [0.1, 0.2, 0.3, 0.4, 0.5, 0.6, 0.7, 0.8, 0.9, 1.0], "energy_mJ_per_m2": [181, 501, 772, 942, 1003, 957, 803, 547, 242, 67.8], "restoring_stress_GPa": [15.96, 16.7, 11.97, 6.15, 0.41, -5.33, -11.13, -15.88, -15.32, 0.0], "expansion_along_the_normal_ang": [0.04, 0.12, 0.19, 0.23, 0.25, 0.24, 0.2, 0.13, 0.06, 0.02], "shortest_distance_across_the_plane_ang": ["O–Zn 1.90", "O–Zn 1.87", "O–Zn 1.85", "O–Zn 1.84", "O–Zn 1.83", "O–Zn 1.84", "O–Zn 1.85", "O–Zn 1.87", "O–Zn 1.91", "O–Zn 1.97"]}, "at_the_highest_point_r2SCAN": {"on_the_coarser_mesh_mJ_per_m2": 1002, "nearest_inequivalent_atoms": [{"element": "O", "height_ang": -3.03, "neighbours_ang": "1 Zn at 1.964, 3 Zn at 1.978", "bader_charge_e": -1.28}, {"element": "Zn", "height_ang": -2.38, "neighbours_ang": "1 O at 1.945, 3 O at 1.978", "bader_charge_e": 1.31}, {"element": "O", "height_ang": -0.43, "neighbours_ang": "2 Zn at 1.833, 1 Zn at 1.945", "bader_charge_e": -1.27}, {"element": "Zn", "height_ang": 0.43, "neighbours_ang": "2 O at 1.833, 1 O at 1.958", "bader_charge_e": 1.25}, {"element": "O", "height_ang": 2.39, "neighbours_ang": "1 Zn at 1.958, 3 Zn at 1.979", "bader_charge_e": -1.28}, {"element": "Zn", "height_ang": 3.04, "neighbours_ang": "1 O at 1.962, 3 O at 1.979", "bader_charge_e": 1.29}], "cell_ang": [[3.236, 0.0, 0.0], [1.618, 2.802, 0.0], [0.0, 0.934, 21.093]], "atoms_ang": ["Zn 1.618 0.934 0.200", "O 1.618 0.934 2.169", "Zn 3.236 1.868 2.811", "O 3.236 1.868 4.780", "Zn 1.618 0.934 5.425", "O 1.618 0.934 7.389", "Zn 3.236 1.868 8.040", "O 3.236 1.868 9.986", "Zn 1.618 1.868 10.847", "O 1.618 1.868 12.805", "Zn 3.236 2.802 13.459", "O 3.236 2.802 15.421", "Zn 1.618 1.868 16.072", "O 1.618 1.868 18.037", "Zn 3.236 2.802 18.683", "O 3.236 2.802 20.650"]}}, "energy_at_the_straight_path's_end_mJ_per_m2": {"r2SCAN": 67.8, "HSE06": 80.8, "PBEsol": 53.3, "LDA": 51.3}, "perfect_crystal_r2SCAN": {"space_group": "P6_3mc (186)", "unstrained_cell_to_which_the_indices_refer": {"a_ang": 3.236, "b_ang": 3.236, "c_ang": 5.212, "alpha": 90.0, "beta": 90.0, "gamma": 120.0}, "bulk_modulus_at_fixed_shape_and_sites_GPa": 150, "unstrained_gap_eV": 1.26, "atoms": [{"element": "Zn", "neighbours_ang": "3 O at 1.971, 1 O at 1.979", "bader_charge_e": 1.29}, {"element": "O", "neighbours_ang": "3 Zn at 1.971, 1 Zn at 1.979", "bader_charge_e": -1.29}]}, "run_times": ["r²SCAN relaxation of the perfect crystal, in the DFT code (4 atoms): 13 s on 8 vCPUs (AMD EPYC).", "a search of paths of slip on the learned potential PET-MAD (8 atoms): 18 s on 16 vCPUs (Intel Xeon).", "r²SCAN single points of the perfect crystal, in the DFT code (16 atoms): 60 s on 8 vCPUs (Intel Xeon).", "r²SCAN relaxations and single points along a slip, in the DFT code, 2 runs (16 atoms): 365 to 1,259 s each on 16 vCPUs (AMD EPYC, Intel Xeon 6975P-C).", "HSE06 single points on r²SCAN's structures, in the DFT code (16 atoms): 287 s on 16 vCPUs (Intel Xeon 6975P-C).", "PBEsol search for the perfect crystal's volume, in the DFT code (4 atoms): 4 s on 8 vCPUs (AMD EPYC).", "PBEsol single points on r²SCAN's structures, in the DFT code (16 atoms): 176 s on 16 vCPUs (Intel Xeon 6975P-C).", "LDA search for the perfect crystal's volume, in the DFT code (4 atoms): 6 s on 8 vCPUs (AMD EPYC).", "LDA single points on r²SCAN's structures, in the DFT code (16 atoms): 170 s on 16 vCPUs (Intel Xeon 6975P-C)."]}